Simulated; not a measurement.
{"series": "Adsorption of pyridine on fluorinated SiO₂", "what_changes": "its form and face", "about": "These values are gathered from the members' own records, and the series may have further members that aren't given here. A pair of members is compared in the methods that have both. The methods disagree on it if two put it in opposite orders, each by more than any stated margin, and it's otherwise too close to tell if one is within that margin. Signs are counted likewise. A percentage is null where the mean size is within the margin. Agreement between methods doesn't show that they're right.", "quantities": [{"quantity": "adsorption energy, in eV", "methods_and_checks": ["Plane-wave PAW DFT, with one adsorbate in a periodic slab's cell. A learned potential proposed the poses, r²SCAN+rVV10 relaxed the best, and the other functionals took its lowest structure, which they relaxed again on metals and left as it was elsewhere, so another form may be lower in them. Each value is for the lowest structure found in which the adsorbate stays whole, counted from the clean slab and the free adsorbate, and is negative for binding. A member that reacted in every start, or in effect in its lowest structure, is missing. Reactions weren't searched for and no barrier was calculated, so a member with no remark on a lower product may be only metastable too. Members can also differ in their cell, as each one's coverage shows, and unlike surfaces in their slab's thickness and in how fully they're ended."], "members": [{"member": "α-quartz SiO₂(0001) with 9.7 F per nm²", "note": "0.7 per nm²; N bonded to the surface's Si at 2.05 Å; its class is unchecked against measurements", "r²SCAN+rVV10": -0.78, "rev-vdW-DF2": -0.66, "RPBE-D3": -0.49, "HSE06-D3": -0.69, "ωB97M-V": -0.77}, {"member": "α-cristobalite SiO₂(101) with 4.9 F per nm²", "note": "0.6 per nm²; N bonded to the surface's Si at 2.11 Å; its class is unchecked against measurements", "r²SCAN+rVV10": -0.62, "rev-vdW-DF2": -0.55, "RPBE-D3": -0.43, "HSE06-D3": -0.58, "ωB97M-V": -0.62}, {"member": "amorphous SiO₂ with 4.1 F per nm²", "note": "0.7 per nm²; N bonded to the surface's Si at 2.09 Å; counted from a metastable form of the clean slab; its class is unchecked against measurements", "r²SCAN+rVV10": -0.68, "rev-vdW-DF2": -0.62, "RPBE-D3": -0.5, "HSE06-D3": -0.67, "ωB97M-V": -0.68}], "agreement": {"margin": 0.05, "all methods": {"on_each_member's_sign": {"agree": 3, "disagree": 0}, "on_each_pair's_order": {"agree": 2, "disagree": 0, "too_close_to_tell": 1}}, "rev-vdW-DF2 against r²SCAN+rVV10": {"on_each_member's_sign": {"agree": 3, "disagree": 0}, "on_each_pair's_order": {"agree": 2, "disagree": 0, "too_close_to_tell": 1}, "mean_difference": 0.0833, "mean_absolute_difference_as_percent_of_the_mean_size": 12.0, "mean_absolute_difference_in_changes_between_members_as_percent_of_their_mean_size": 37.5}, "RPBE-D3 against r²SCAN+rVV10": {"on_each_member's_sign": {"agree": 3, "disagree": 0}, "on_each_pair's_order": {"agree": 2, "disagree": 0, "too_close_to_tell": 1}, "mean_difference": 0.22, "mean_absolute_difference_as_percent_of_the_mean_size": 31.7, "mean_absolute_difference_in_changes_between_members_as_percent_of_their_mean_size": 68.7}, "HSE06-D3 against r²SCAN+rVV10": {"on_each_member's_sign": {"agree": 3, "disagree": 0}, "on_each_pair's_order": {"agree": 2, "disagree": 0, "too_close_to_tell": 1}, "mean_difference": 0.0467, "mean_absolute_difference_as_percent_of_the_mean_size": 6.7, "mean_absolute_difference_in_changes_between_members_as_percent_of_their_mean_size": 50.0}, "ωB97M-V against r²SCAN+rVV10": {"on_each_member's_sign": {"agree": 3, "disagree": 0}, "on_each_pair's_order": {"agree": 3, "disagree": 0}, "mean_difference": 0.00333, "mean_absolute_difference_as_percent_of_the_mean_size": 0.5, "mean_absolute_difference_in_changes_between_members_as_percent_of_their_mean_size": 6.3}}}]}